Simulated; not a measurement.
{"formula": "CsScTe3O8", "space_group": "P-1", "property": "orbital make-up of the electronic states", "method": {"name": "r²SCAN, with Löwdin's projections of the states", "program": "our DFT code", "known_error": "In our tests on 61 crystals, our DFT code and VASP agreed within 0.05 eV on a centre and 1 point on a share nine times in ten, but another choice of orbitals often changes a share by 10 to 60% of itself, and typically moves a centre by 0.1 eV, or by 0.3 for an early metal's d and 0.7 for a metal's p."}, "notes": ["Our DFT code projects the states on free atoms' orbitals, made orthogonal by Löwdin's method, and our own script averages over energy, so counts and shares are approximate.", "A shell's centre is the mean energy of the middle 80% of its filled states, over all its element's atoms, and its marks are the means around their 10% and 90% points. Its count includes its share of the bonds, so a formally empty shell has one too.", "What a shell has below the lowest energy that is counted, as in the 2s bands of N, O and F, is left out, so its count can be short.", "Energies are from the valence-band top, and states are counted down to −12 eV, or −17 for Cs 5p and Te 5s. A shell may have gaps between its marks, so its centre is a mean and needn't be a level. Weight in a distant band can pull a mark far out, and the centre too.", "The shares of the highest filled and the lowest empty state are means over any states that are degenerate with them. Those within 0.3 eV can differ, since a flatter band nearby can outweigh that state.", "The rest of the states lies in shells that aren't named, such as most elements' outer s, or in no orbital, as between the atoms. Most metals' empty p shells aren't projected on, so their neighbours' counts and shares take in part of that weight.", "The empty d shell of Cs isn't projected on, so the other atoms' shares take in part of that weight.", "The d shell of Sc is wide enough to take in part of the neighbours' states, so its weight in the filled states can be too high.", "These states are calculated without spin–orbit coupling, which would split Cs 5p and Te 5p.", "The remaining notes are on the crystal's structure and ground state.", "The gap in r²SCAN is typically 20 to 30% too narrow, by our tests."], "structure": {"cell": {"a": 5.813, "b": 7.789, "c": 11.317, "alpha": 79.83, "beta": 89.37, "gamma": 69.89}, "sites": [["Cs", "2i", 0.1793, 0.6135, 0.3372], ["Sc", "1a", 0, 0, 0], ["Sc", "1f", 0.5, 0, 0.5], ["Te", "2i", 0.0704, 0.8293, 0.6518], ["Te", "2i", 0.2187, 0.5143, 0.9203], ["Te", "2i", 0.4882, 0.0238, 0.1665], ["O", "2i", 0.1125, 0.4686, 0.1017], ["O", "2i", 0.1652, 0.7627, 0.9245], ["O", "2i", 0.17, 0.2176, 0.4305], ["O", "2i", 0.2314, 0.1251, 0.8989], ["O", "2i", 0.2279, 0.5787, 0.7339], ["O", "2i", 0.2771, 0.8978, 0.1418], ["O", "2i", 0.2918, 0.8202, 0.5312], ["O", "2i", 0.4225, 0.0722, 0.6702]], "relaxed_in": "r²SCAN", "starting_structure": "a guess, made by putting other elements into another crystal's structure, and relaxing or resizing it with learned potentials"}, "values": {"filled_shells": {"Cs 5p": {"electrons_per_atom": 6.0, "centre_eV": -6.07, "lower_mark_eV": -6.2, "upper_mark_eV": -5.2}, "Sc 3d": {"electrons_per_atom": 1.1, "centre_eV": -2.8, "lower_mark_eV": -5.6, "upper_mark_eV": -1.1}, "Te 5s": {"electrons_per_atom": 1.3, "centre_eV": -7.89, "lower_mark_eV": -10.4, "upper_mark_eV": -0.7}, "Te 5p": {"electrons_per_atom": 1.9, "centre_eV": -3.96, "lower_mark_eV": -5.9, "upper_mark_eV": -1.0}, "O 2p": {"electrons_per_atom": 5.0, "centre_eV": -2.28, "lower_mark_eV": -5.4, "upper_mark_eV": -0.6}}, "shares_within_0.3_eV_of_the_valence_band_top_percent": {"O 2p": 73, "Te 5p": 11, "Te 5s": 11, "Sc 3d": 1, "the rest": 4}, "shares_within_0.3_eV_of_the_conduction_band_bottom_percent": {"Te 5p": 55, "O 2p": 23, "Te 5s": 3, "Sc 3d": 3, "the rest": 16}, "shares_of_the_highest_filled_state_percent": {"O 2p": 76, "Te 5s": 11, "Te 5p": 10, "the rest": 4}, "shares_of_the_lowest_empty_state_percent": {"Te 5p": 54, "O 2p": 23, "Te 5s": 4, "Sc 3d": 4, "the rest": 15}}, "ground_state": {"method": "r²SCAN", "program": "our DFT code", "energy_above_hull_meV_per_atom": 0, "magnetic_order": "none"}, "notes_on_the_results": {"notes": ["The highest energy at which Cs 5p holds most of the states is −5.91 eV, and the next band begins 0.05 eV above that."]}, "run_times": {"this_property": ["Our DFT code, r²SCAN single point with density of states (26 atoms, 60 k-points, 400-point k-mesh for the density of states): 1.7 min on 16 vCPUs (Intel Xeon)."]}}